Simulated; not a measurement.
{"formula": "K2CdGe2O6", "space_group": "C222_1", "property": "effective masses", "method": {"name": "r²SCAN without spin–orbit coupling or phonons, as the bare bands' conductivity masses, averaged over each edge's carriers at 300 K", "program": "The DFT code and BoltzTraP2 26.3.1", "known_error": "We have no test on bands as narrow as its holes', whose masses depend strongly on the functional, and whose real carriers often hop as small polarons, while in our tests the electrons' masses of 12 semiconductors were 8% off HSE06's."}, "notes": ["A carrier's mass is the harmonic mean over directions.", "The distance to the next band is the least at one k-point, among the states within 0.1 eV of the edge.", "The remaining notes are on the crystal's structure and ground state.", "The gap in r²SCAN is typically 20 to 30% too narrow, by our tests."], "values": {"electron_mass_mₑ": 0.43, "electron_masses_by_direction_mₑ": {"along c": 0.41, "along b": 0.43, "along a": 0.46}, "electron_density_of_states_mass_mₑ": 0.43, "effective_density_of_conduction_states_at_300_K_per_cm3": 7e+18, "conduction_bottom_at": "Γ", "distance_to_the_next_conduction_band_eV": 1.26, "hole_mass_mₑ": 3.3, "hole_masses_by_direction_mₑ": {"along c": 1.6, "along a": 6.1, "along b": 7.0}, "hole_density_of_states_mass_mₑ": 3.2, "effective_density_of_valence_states_at_300_K_per_cm3": 1.4e+20, "valence_top_at": "Γ", "distance_to_the_next_valence_band_eV": 0.1}, "structure": {"cell": {"a": 6.478, "b": 10.365, "c": 10.936}, "sites": [["K", "8c", 0.0993, 0.166, 0.0833], ["Cd", "4b", 0, 0.7874, 0.25], ["Ge", "8c", 0.1525, 0.4951, 0.137], ["O", "4a", 0.4955, 0, 0], ["O", "4b", 0, 0.4147, 0.25], ["O", "8c", 0.1423, 0.1068, 0.6038], ["O", "8c", 0.2263, 0.3537, 0.8136]], "relaxed_in": "r²SCAN", "starting_structure": "a guess, made by putting other elements into another crystal's structure, and relaxing or resizing it with learned potentials"}, "ground_state": {"method": "r²SCAN", "program": "dft", "energy_above_hull_meV_per_atom": 2, "magnetic_order": "none"}, "run_times": {"this_property": ["r²SCAN single point with band energies, 6 runs (22 atoms, 32 k-points): from 12 s (bands at 32 k-points) to 66 s (bands at 320 k-points) on 16 vCPUs, summing to 3.4 min.", "BoltzTraP2, band interpolation and Boltzmann transport (22 atoms, 7 bands, 344 irreducible k-points): 13 s on 4 vCPUs (AMD EPYC).", "Together these used 56 vCPU-minutes."]}}